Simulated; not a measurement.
{"formula": "SrNi4Si6", "space_group": "I-42m", "property": "plasma frequency and Fermi velocity", "method": {"name": "r²SCAN", "program": "The DFT code and BoltzTraP2 26.3.1", "known_error": "In our tests on 28 metals, its plasma frequencies missed the measured ones by 13% in the median and were mostly too high, most of all in the magnets Fe and FeSn, at 1.7 and 2.6 times the measured."}, "notes": ["BoltzTraP2 interpolated the bands from 288 irreducible k-points. The sums over the Fermi surface are at 300 K, without spin–orbit coupling. The plasma frequency is Drude's, unscreened. All electrons are taken to have one mean free path λ, which isn't calculated. Correlations that make electrons heavier are left out."], "values": {"plasma_frequency_eV": 3.99, "rms_fermi_velocity_1e5_m_per_s": 5.21, "resistivity_times_mean_free_path_1e-16_ohm_m2": 17.1, "lowest_plasma_frequency_eV": 3.01, "highest_plasma_frequency_eV": 4.4, "resistivity_times_mean_free_path_along_best_axis_1e-16_ohm_m2": 14.6, "resistivity_times_mean_free_path_along_worst_axis_1e-16_ohm_m2": 26.3}, "structure": {"cell": {"a": 6.16, "c": 8.408}, "sites": [["Sr", "2a", 0, 0, 0], ["Ni", "8i", 0.1589, 0.1589, 0.396], ["Si", "4c", 0, 0.5, 0], ["Si", "8i", 0.1986, 0.1986, 0.6779]], "relaxed_in": "r²SCAN", "starting_structure": "a guess, made by putting other elements into a known structure and scaling its cell"}, "ground_state": {"method": "r²SCAN", "program": "dft", "energy_above_hull_meV_per_atom": 173, "magnetic_order": "none"}, "notes_on_the_results": {"notes": ["The plasma frequency is 4.40 eV in the ab plane and 3.01 along c, with a root mean square of 3.99. On their own k-mesh, these sums have 0.33 states per eV and atom at the Fermi level.", "The resistivity times λ is 14.6 × 10⁻¹⁶ Ω m² in the ab plane and 26.3 along c, with a harmonic mean of 17.1."]}, "run_times": {"this_property": ["r²SCAN single point with band energies (11 atoms, 7×7×7 k-mesh, bands at 59 k-points): 19 s on 4 vCPUs (AMD EPYC).", "r²SCAN single point with band energies, 4 runs (11 atoms, 7×7×7 k-mesh): from 9 s (bands at 126 k-points) to 22 s (bands at 320 k-points) on 16 vCPUs (AMD EPYC), summing to 65 s.", "BoltzTraP2, band interpolation and Boltzmann transport, 3 runs (11 atoms, 5 bands): from 4 s (59 irreducible k-points) to 5 s (288 irreducible k-points) on 4 vCPUs (AMD EPYC), summing to 14 s.", "Together these used 20 vCPU-minutes."]}}